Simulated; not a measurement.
{"series": "Local modes of Na_Cu–H_i in cuprite Cu₂O, by charge", "what_changes": "the charge", "about": "These values are gathered from the members' own records, and the series may have further members that aren't given here. A pair of members is compared in the methods that have both. The methods disagree on it if two put it in opposite orders, each by more than any stated margin, and it's otherwise too close to tell if one is within that margin. Signs are counted likewise. A percentage is null where the mean size is within the margin. Agreement between methods doesn't show that they're right.", "quantities": [{"quantity": "the harmonic wavenumber of the highest local vibrational mode of the defect's light atoms and their neighbours, in cm⁻¹", "methods_and_checks": ["Plane-wave PAW DFT in VASP, by finite displacements, in cells of 64 to 224 sites. Each method relaxes the defect itself, on one fixed lattice. A mode counts as local only outside the host's phonon bands, so a defect with none may still vibrate faster than one whose mode lies in a gap between them. Another method's value is for the mode that is highest in r²SCAN, though it may not be that method's own highest. It's r²SCAN's value times their ratio, which may be from a smaller cell or fewer k-points. A small v is a vacancy. For modes of H, r²SCAN passed a check against 43 measured lines, mostly stretches, in Si, Ge, III–V and II–VI compounds and oxides. Taking the anharmonic fundamental where one is given, it was 3.3% off on average and 12% at worst, and its changes between defects in one host were 15% off, with the right sign in all 61 that were over 3%. Ten of those stretches have only a harmonic value, which was 5% too high on average. With the same anharmonic shifts, HSE06 was about 4% off (mostly too high), PBEsol 6% (mostly too low) and RPBE 3%."], "members": [{"member": "0", "note": "In r²SCAN it lies 81% above the host's phonon bands. The light atom with the largest share is H (98%), which is nearest to Cu at 1.73 Å and Cu at 1.79 Å.", "r²SCAN": 1170.0, "HSE06": 1098.0, "PBEsol": 1151.0, "RPBE": 1133.0}, {"member": "+1", "note": "In r²SCAN it lies 420% above the host's phonon bands. The light atom with the largest share is H (94%), which is nearest to O at 0.98 Å and Na at 2.22 Å. Its form may be metastable in r²SCAN.", "r²SCAN": 3368.0, "HSE06": 3551.0, "PBEsol": 3138.0}], "agreement": {"margin": 10.0, "all methods": {"on_each_member's_sign": {"agree": 2, "disagree": 0}, "on_each_pair's_order": {"agree": 1, "disagree": 0}}, "HSE06 against r²SCAN": {"on_each_member's_sign": {"agree": 2, "disagree": 0}, "on_each_pair's_order": {"agree": 1, "disagree": 0}, "mean_difference": 55.5, "mean_absolute_difference_as_percent_of_the_mean_size": 5.6, "mean_absolute_difference_in_changes_between_members_as_percent_of_their_mean_size": 11.6}, "PBEsol against r²SCAN": {"on_each_member's_sign": {"agree": 2, "disagree": 0}, "on_each_pair's_order": {"agree": 1, "disagree": 0}, "mean_difference": -124.0, "mean_absolute_difference_as_percent_of_the_mean_size": 5.5, "mean_absolute_difference_in_changes_between_members_as_percent_of_their_mean_size": 9.6}}}]}